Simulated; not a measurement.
{"film": "amorphous Ga–Zn oxide (Ga:Zn = 1:5)", "defect": "one added O", "series": "Added O atoms in amorphous Ga–Zn oxide (Ga:Zn = 1:5), from site to site", "method": "Plane-wave PAW DFT in our DFT code, at the one k-point (¼, ¼, ¼) and at the film's own fixed lattice. r²SCAN found the structures, with the middle of a smooth cutoff at 330 eV in the searches and then at 540 eV. HSE06, DD-PBE0 and HISS are single points at those structures, at 510 eV. DD-PBE0 has 1/ε∞ = 0.288 of exact exchange, by the film's calculated ε∞, and HISS is a double range-separated hybrid. An even number of electrons was relaxed without spin, and then tested for a lower magnetic state in r²SCAN, but in the hybrids only at a peroxide's saddles with a narrow gap. \"HSE06, relaxed\" is no single point, but has each structure converged again in HSE06. At each charge DFT relaxed starting structures about the site. Where a first round of those gave a form of the wanted sort, with an even number of electrons, a learned potential proposed more. The lowest form of that sort was taken, which needn't be the lowest in the cell. Where hops were searched, it then settled, step by step, into any lower minimum that it reaches with its charge kept, either over less than 0.2 eV or, if that minimum is no hop away, by a way no higher than its lowest hop. The film wasn't annealed about it. At −2 the added O is an oxide ion like the rest, and is taken to be the one that is left over when all O are matched to the perfect film's sites by the least movement. At 0 two O are bonded, as a peroxide. The first starts lay within about 3.5 Å of the chosen O, and were followed wherever they relaxed to. The charge −1, which has one hole within 4.2 Å of the added O, was searched from their forms. A single hole counts as trapped if two atoms have at least 0.45 of its spin in r²SCAN, by Hirshfeld's moments. r²SCAN tends to spread a hole, and to distort the film too little about it. It may find none where a hybrid would, and the hybrids' single points may bind one too weakly. That, or a missed form, would make the correlation energy U too low. So a hole was also relaxed in HSE06 directly, with the metals pushed back from one O near the defect, and the spin set there. It began from r²SCAN's lowest minimum, or from the form with no hole, and r²SCAN's starts may include its result. In \"HSE06, relaxed\", levels and comparisons between sites take the lower of the two forms, unless that hole went over 4.2 Å away. Where it's over 0.1 eV the lower, those comparisons leave out the other methods' values that involve this charge, as a film's means always do. They leave out those values in every method where HSE06's hole didn't stay at the defect, and r²SCAN's lies over 0.2 eV above one that spread or went elsewhere. A hop moves the defect by over 1.5 Å, or changes which anions are bonded to each other. It keeps its charge all the way, and in r²SCAN has a barrier back of at least 0.15 eV. Ways on which the charge leaves for a band weren't aimed at, and don't count. An oxide ion often moves by pushing on the next, so any O within 3 Å of it may make that move. But where the spare's own place moves no more than 1.5 Å, it's called a rearrangement, and isn't ranked among the ion's hops. A peroxide's paths were searched without spin, so a lower one on which its two holes part would be missed. A hop's barrier is r²SCAN's highest saddle over the start, with no zero-point energy or correction for images. Where it has several, those within 0.1 eV of that one were tested too, and some lower ones, as where its prefactor is large. So was every saddle at which a peroxide's bond is over 1.6 Å long, or shared with a third O, as the hybrids raise those. Its rate adds the waiting time over any of them that lengthens the wait by a quarter or more in some method. An untested one may still be the slowest. A rate is along that one way, and counts no time in any minimum but the start. A hop's end may fall further. A single hop may be undone, so these aren't the activation energies of diffusion. Climbing-image nudged elastic bands (NEBs) ran towards the likeliest neighbouring minima. A saddle was sought at each hump, and any that converged was relaxed down both sides, until saddles, or NEBs with no hump, joined the two ends, or a few rounds had run. The lowest hops found are given, with each sort of end in turn. Rates are from harmonic transition-state theory with quantum modes and no thermal expansion, times Skodje and Truhlar's tunnelling factor for a parabolic barrier. A prefactor is one saddle's rate divided by exp(−barrier/kT), so it includes the zero-point energy, which the barrier leaves out. Every method's rate has r²SCAN's prefactor, in which any other mode within 15 cm⁻¹ of zero counts as 15. The modes are the whole cell's, at the lower cutoff. Structures and charges are r²SCAN's. A way that was still unjoined after a few rounds of NEBs was dropped, unless those put it under every joined hop, in which case more were run. In, Ga and Zn count as bonded to O, F or N within 2.65, 2.35 and 2.5 Å, and to Cl within 0.35 more. Two anions are bonded within 2.1 Å, or 2.3 with Cl. A metal's count of O leaves out an added O₂. Its bond to O is broken or made if it passes that length by 0.15 Å on both sides.", "film's_making": "The film is modelled by 7 cubic, periodic and stoichiometric cells of 150 atoms, with no surface and no hydrogen of their own. A learned potential cooled each from a melt, at 30 K/ps from 1,900 to 700 K, at no pressure. Most compositions were cooled more slowly, but those like this one then tend to crystallise. 1 more of this film's cells was dropped for beginning to crystallise. r²SCAN relaxed the cells to zero pressure, though a cube keeps a shear stress of about 1 GPa, and aged them: it put a vacancy (neutral, and +2) or a proton at each O, or a hydride beside each metal atom, relaxed, undid that and relaxed again, and kept any form that was over 0.04 eV lower with no O–O or metal–metal bond. A wider search can still find lower ones. A sputtered or ALD film isn't made so, and its structure may differ.", "known_errors": "At 14 sites of seven such defects in two compositions, r²SCAN's search was repeated with about twice the starts and paths. Two, of F and Cl in an O's place, found lower starts and hadn't ended. Of the others' 14 lowest barriers, eight stayed within 0.05 eV, and six fell, by 3 to 23%, so a lower hop is often missed. Converged again in cells four times as large, in r²SCAN at the lower cutoff, 13 barriers moved by 0.06 eV (root mean square; 4% of their mean), and one of them by about 20%. Another, which moves 26 atoms, didn't converge there. At the same structures, 94 r²SCAN barriers, none of them O₂'s, differed in VASP by 0.05 eV (root mean square; 4% of their mean), and the oxide ion's by 9%. Against the RPA at the same structures, 131 barriers of F, Cl, N₂ and the oxide ion differed by 8% in r²SCAN, 4% in HSE06, 5% in DD-PBE0 and 14% in HISS (root mean squares, over their mean of 1.3 eV). But 31 of a peroxide were on average 5% under the RPA's in r²SCAN, and 28% over it in HSE06, 33% in DD-PBE0 and 55% in HISS. These defects' prefactors weren't tested, and nor was the harmonic approximation.", "lab_check": "We know of no measured barrier or rate that is surely this defect's, so these values are unchecked.", "cell": {"atoms": "Ga12 Zn60 O78", "side_Å": 12.24, "film's_density_g/cm³": 5.27}, "site": "cell 6, site 100, an O that was chosen at random, apart from its cell's others, though its defect then led to a lower form of the cell", "charges": [{"charge": "−2", "start": {"it_is": "an oxide ion", "its_anions": [{"atom": "O", "its_metals_(and_how_many_O_each_has)": "Zn at 1.96 Å (4 O), Zn at 1.97 Å (4 O), Zn at 1.99 Å (4 O), Zn at 2.05 Å (5 O)", "Bader_charge_e": -1.31}]}, "other_charges'_lowest_forms,_with_electrons_at_the_conduction_edge": {"0": {"away_Å": 1.1, "over_this_start,_with_that_move_but_no_barrier_eV": {"r²SCAN": 1.73, "HSE06": 2.19, "DD-PBE0": 3.14, "HISS": 3.22, "HSE06, relaxed": 2.21}}, "−1": {"away_Å": 0.1, "over_this_start,_with_that_move_but_no_barrier_eV": {"HSE06, relaxed": 1.67}}}, "search": "22 relaxations at neighbouring places, 26 NEBs and 19 saddles, some of which may be the same", "hops": [{"hop": "the spare oxide ion moves on", "the_spare's_place_moves,_whichever_O_takes_it,_by_Å": 8.08, "saddles_on_the_way": 3, "film's_change": {"furthest_move": "O by 1.54 Å", "move_over_0.5_Å": "4 O, 4 Zn and 1 Ga", "bonds_broken": "1 Ga–O and 6 Zn–O", "bonds_made": "1 Ga–O and 7 Zn–O"}, "saddle": {"its_unstable_mode_moves_most": "O", "moving_O's_metals": "Zn at 1.81 Å (3 O), Zn at 1.87 Å (5 O), Zn at 1.98 Å (5 O)", "atoms_within_3.5_Å_of_the_moving_O_xyz": "O 0.00 0.00 0.00; Zn 1.03 -1.46 0.28; Zn -0.36 1.20 1.40; Zn -0.82 -0.37 -1.77; O 0.35 2.75 0.17; O -2.21 -1.61 -0.81; O 0.99 -2.24 -1.51; Zn 2.01 2.05 -0.39; O -1.49 1.53 -1.96; O -0.14 -0.50 3.12; Ga -3.05 -0.84 0.50; O 0.88 0.19 -3.21; O 3.17 0.78 0.71; O 1.08 1.85 2.68", "imaginary_wavenumber_cm⁻¹": 93}, "end": {"it_is": "an oxide ion", "its_anions": [{"atom": "O", "its_metals_(and_how_many_O_each_has)": "Zn at 1.86 Å (4 O), Zn at 1.94 Å (5 O), Zn at 1.98 Å (4 O), Zn at 2.04 Å (5 O)", "Bader_charge_e": -1.25}]}, "end_over_the_start_eV": {"r²SCAN": 0.21, "HSE06": 0.29, "DD-PBE0": 0.35, "HISS": 0.47, "HSE06, relaxed": 0.28}, "barrier_eV": {"r²SCAN": 0.89, "HSE06": 0.97, "DD-PBE0": 1.02, "HISS": 1.11, "HSE06, relaxed": 0.97}, "barrier's_range_across_methods": {"eV": 0.23, "percent_of_their_mean": 23}, "zero-point_change_eV": -0.05, "rates": {"100 °C": {"prefactor_THz": 200.0, "log10_of_the_rate_per_second": {"r²SCAN": 2.3, "HSE06": 1.2, "DD-PBE0": 0.6, "HISS": -0.7, "HSE06, relaxed": 1.2}, "range_in_decades": 3.1}, "250 °C": {"prefactor_THz": 190.0, "log10_of_the_rate_per_second": {"r²SCAN": 5.7, "HSE06": 4.9, "DD-PBE0": 4.5, "HISS": 3.5, "HSE06, relaxed": 5.0}, "range_in_decades": 2.2}, "400 °C": {"prefactor_THz": 180.0, "log10_of_the_rate_per_second": {"r²SCAN": 7.6, "HSE06": 7.0, "DD-PBE0": 6.6, "HISS": 5.9, "HSE06, relaxed": 7.0}, "range_in_decades": 1.7}}}, {"hop": "the spare oxide ion moves on", "the_spare's_place_moves,_whichever_O_takes_it,_by_Å": 4.65, "saddles_on_the_way": 1, "film's_change": {"furthest_move": "O by 2.49 Å", "move_over_0.5_Å": "6 O and 3 Zn", "bonds_broken": "5 Zn–O", "bonds_made": "1 Ga–O and 6 Zn–O"}, "saddle": {"its_unstable_mode_moves_most": "O", "moving_O's_metals": "Zn at 1.91 Å (4 O), Zn at 1.95 Å (4 O), Zn at 1.95 Å (4 O)", "atoms_within_3.5_Å_of_the_moving_O_xyz": "O 0.00 0.00 0.00; Zn 0.57 0.75 1.66; Zn 0.99 -1.60 -0.52; Zn -1.60 -0.77 -0.83; O 1.98 -0.38 -1.83; O -2.59 -0.31 0.85; O -0.60 -2.28 -1.45; Zn -2.10 1.55 0.97; O 1.99 1.83 0.88; Zn 0.68 0.84 -2.67; Zn -1.52 -1.45 2.14; Zn 2.94 0.49 -0.36; O 0.18 -0.38 3.16; O -0.85 1.86 2.45", "imaginary_wavenumber_cm⁻¹": 73}, "end": {"it_is": "an oxide ion", "its_anions": [{"atom": "O", "its_metals_(and_how_many_O_each_has)": "Zn at 1.88 Å (4 O), Zn at 2.03 Å (4 O), Zn at 2.09 Å (4 O), Ga at 2.14 Å (5 O)", "Bader_charge_e": -1.29}]}, "end_over_the_start_eV": {"r²SCAN": 0.74, "HSE06": 0.83, "DD-PBE0": 0.88, "HISS": 1.12, "HSE06, relaxed": 0.83}, "barrier_eV": {"r²SCAN": 1.42, "HSE06": 1.53, "DD-PBE0": 1.59, "HISS": 1.8, "HSE06, relaxed": 1.54}, "barrier's_range_across_methods": {"eV": 0.38, "percent_of_their_mean": 24}, "zero-point_change_eV": -0.07, "rates": {"100 °C": {"prefactor_THz": 560.0, "log10_of_the_rate_per_second": {"r²SCAN": -4.5, "HSE06": -6.0, "DD-PBE0": -6.8, "HISS": -9.6, "HSE06, relaxed": -6.0}, "range_in_decades": 5.1}, "250 °C": {"prefactor_THz": 450.0, "log10_of_the_rate_per_second": {"r²SCAN": 0.9, "HSE06": -0.1, "DD-PBE0": -0.7, "HISS": -2.7, "HSE06, relaxed": -0.2}, "range_in_decades": 3.7}, "400 °C": {"prefactor_THz": 410.0, "log10_of_the_rate_per_second": {"r²SCAN": 4.0, "HSE06": 3.1, "DD-PBE0": 2.7, "HISS": 1.1, "HSE06, relaxed": 3.1}, "range_in_decades": 2.8}}}], "barriers_of_the_other_hops_that_were_found,_in_r²SCAN_at_the_lower_cutoff_eV": [1.67, 1.8, 1.98, 2.03, 2.05]}, {"charge": "0", "start": {"it_is": "a peroxide ion", "bonds": ["O–O at 1.494 Å"], "its_anions": [{"atom": "O", "its_metals_(and_how_many_O_each_has)": "Zn at 1.97 Å (4 O), Zn at 1.98 Å (4 O), Zn at 2.41 Å (6 O)", "Bader_charge_e": -0.73}, {"atom": "O", "its_metals_(and_how_many_O_each_has)": "Zn at 2.09 Å (4 O), Zn at 2.13 Å (5 O), Zn at 2.18 Å (4 O)", "Bader_charge_e": -0.71}]}, "other_charges'_lowest_forms,_with_electrons_at_the_conduction_edge": {"−1": {"away_Å": 1.1, "over_this_start,_with_that_move_but_no_barrier_eV": {"HSE06, relaxed": -0.54}}, "−2": {"away_Å": 1.1, "over_this_start,_with_that_move_but_no_barrier_eV": {"r²SCAN": -1.73, "HSE06": -2.19, "DD-PBE0": -3.14, "HISS": -3.22, "HSE06, relaxed": -2.21}}}, "search": "36 relaxations at neighbouring places, 13 NEBs and 14 saddles, some of which may be the same", "hops": [{"hop": "the O–O bond passes to another pair of O", "saddles_on_the_way": 1, "film's_change": {"furthest_move": "O by 1.29 Å", "move_over_0.5_Å": "2 O and 3 Zn", "bonds_broken": "3 Zn–O", "bonds_made": "1 Zn–O"}, "saddle": {"its_unstable_mode_moves_most": "O", "bonds": ["O–O at 1.929 Å"], "its_anions": [{"atom": "O", "its_metals_(and_how_many_O_each_has)": "Ga at 1.89 Å (4 O), Zn at 1.99 Å (4 O), Zn at 2.14 Å (4 O)", "Bader_charge_e": -1.02}, {"atom": "O", "its_metals_(and_how_many_O_each_has)": "Zn at 2.02 Å (5 O), Zn at 2.03 Å (4 O), Zn at 2.35 Å (4 O)", "Bader_charge_e": -0.7}], "moving_O's_metals": "Zn at 2.02 Å (5 O), Zn at 2.03 Å (4 O), Zn at 2.35 Å (4 O)", "atoms_within_3.5_Å_of_the_moving_O_xyz": "O 0.00 0.00 0.00; O -1.34 1.21 -0.68; Zn -0.87 -1.79 -0.35; Zn -0.91 0.25 1.80; O 0.94 -1.53 1.13; Zn 1.44 -0.08 -1.85; O -1.72 -1.50 1.52; Zn 0.02 2.62 -1.01; Ga -1.60 0.35 -2.34; O -1.52 -1.49 -2.14; O 1.85 1.87 -1.64; Zn 1.85 -0.51 2.46; O 0.05 0.39 -3.15; O 2.62 -1.48 -1.21; O 0.80 3.08 0.74; O 0.38 0.44 3.23; O 2.97 0.68 1.32; Zn 2.50 2.23 0.18; Zn 1.87 -2.84 0.04; O -1.94 1.91 2.11; O 0.04 -3.47 -0.24", "imaginary_wavenumber_cm⁻¹": 312}, "end": {"it_is": "a peroxide ion", "bonds": ["O–O at 1.509 Å"], "its_anions": [{"atom": "O", "its_metals_(and_how_many_O_each_has)": "Ga at 1.95 Å (4 O), Zn at 2.07 Å (5 O), Zn at 2.20 Å (4 O)", "Bader_charge_e": -0.77}, {"atom": "O", "its_metals_(and_how_many_O_each_has)": "Zn at 2.03 Å (4 O), Zn at 2.05 Å (5 O), Zn at 2.42 Å (5 O)", "Bader_charge_e": -0.67}]}, "end_over_the_start_eV": {"r²SCAN": 0.52, "HSE06": 0.5, "DD-PBE0": 0.49, "HISS": 0.48, "HSE06, relaxed": 0.5}, "barrier_eV": {"r²SCAN": 1.16, "HSE06": 1.6, "DD-PBE0": 1.69, "HISS": 1.9}, "barrier's_range_across_methods": {"eV": 0.74, "percent_of_their_mean": 47}, "zero-point_change_eV": -0.03, "rates": {"100 °C": {"prefactor_THz": 58.0, "log10_of_the_rate_per_second": {"r²SCAN": -1.8, "HSE06": -7.8, "DD-PBE0": -9.0, "HISS": -11.9}, "range_in_decades": 10.0}, "250 °C": {"prefactor_THz": 53.0, "log10_of_the_rate_per_second": {"r²SCAN": 2.6, "HSE06": -1.7, "DD-PBE0": -2.5, "HISS": -4.6}, "range_in_decades": 7.1}, "400 °C": {"prefactor_THz": 51.0, "log10_of_the_rate_per_second": {"r²SCAN": 5.1, "HSE06": 1.8, "DD-PBE0": 1.1, "HISS": -0.5}, "range_in_decades": 5.6}}, "notes": ["At the saddle, relaxing in HSE06 led to another structure, with a move of 0.5 Å, so that has no value."]}], "barriers_of_the_other_hops_that_were_found,_in_r²SCAN_at_the_lower_cutoff_eV": [1.71, 2.37], "notes": ["In r²SCAN, HSE06, DD-PBE0, HISS and relaxed HSE06, another charge's lowest form lies under the top of every hop that was found, so it may sooner change its charge in a film that has free electrons. Doing so in place may take more."]}], "note_on_the_runs": "A run of rough relaxations has up to four, with the time of all and the steps of the longest.", "run_times": ["rough r²SCAN relaxations of a search, in our DFT code, 45 runs (151 atoms): 152 to 1,535 s each on 4 vCPUs (AMD EPYC, AMD EPYC 9755, Intel Xeon).", "rough r²SCAN bands, with their saddles and descents, in our DFT code, 104 runs (151 atoms): 111 to 4,708 s each on 4 vCPUs (AMD EPYC, AMD EPYC 9755, Intel Xeon).", "r²SCAN saddle search and single point, in our DFT code, 3 runs (151 atoms): 268 to 311 s each on 8 vCPUs (AMD EPYC, AMD EPYC 9755).", "single points in HSE06, DD-PBE0, HISS, with the search for lower states, in our DFT code, 6 runs (151 atoms): 39 to 53 s each on one H100.", "HSE06 saddle search and single point, in our DFT code, 3 runs (151 atoms): 20 to 39 s each on one H100.", "r²SCAN relaxation and single point, in our DFT code, 3 runs (151 atoms): 125 to 264 s each on 8 vCPUs (AMD EPYC, AMD EPYC 9755).", "HSE06 relaxation and single point, in our DFT code, 3 runs (151 atoms): 19 to 30 s each on one H100.", "the whole cell's rough r²SCAN force constants, by finite differences, in our DFT code, 6 runs (151 atoms): 136 to 173 s each on one H100.", "single points in r²SCAN, HSE06, DD-PBE0, HISS, with the search for lower states, in our DFT code, 2 runs (151 atoms): 40 to 46 s each on one H100."]}